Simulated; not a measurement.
{"film": "amorphous In–Ga oxide (In:Ga = 1:1)", "defect": "an added H₂ molecule", "series": "H₂ molecules in amorphous In–Ga oxide (In:Ga = 1:1), from site to site", "method": "Plane-wave PAW DFT in our DFT code, at the one k-point (¼, ¼, ¼) and at the film's own fixed lattice. r²SCAN found the structures, with the middle of a smooth cutoff at 330 eV in the searches and then at 540 eV. HSE06, DD-PBE0 and HISS are single points at those structures, at 510 eV. DD-PBE0 has 1/ε∞ = 0.275 of exact exchange, by the film's calculated ε∞, and HISS is a double range-separated hybrid. An even number of electrons was relaxed without spin, and then tested for a lower magnetic state in r²SCAN, but in the hybrids only at saddles with a narrow gap. \"HSE06, relaxed\" is no single point, but has each structure converged again in HSE06. At each charge DFT relaxed starting structures about the site, and for a full shell that stayed there a learned potential proposed more. The lowest form at the site was taken, which needn't be the lowest in the cell. Where hops were searched, it then settled, step by step, into any lower minimum that it reaches with its electrons kept, either over less than 0.2 eV or, if that minimum is no hop away, by a way no higher than its lowest hop. Values are for the settled form unless they say otherwise. Only intact H₂ was searched, and a split pair may lie lower. Its turning is treated as a harmonic vibration, which is crude in a wide void. A hop moves an O or H by over 1.5 Å to another site, or changes what an H is bonded to. It keeps any trapped electrons at every minimum and saddle on its way, and in r²SCAN has a barrier back of at least 0.15 eV. Its barrier is r²SCAN's highest saddle over the start, with no zero-point energy or correction for images. Where it has several, those within 0.1 eV of that one were tested too, and some lower ones, as where its prefactor is large. Its rate adds the waiting time over any of them that lengthens the wait by a quarter or more in some method. An untested one may still be the slowest. A rate is along that one way, and counts no time in any minimum but the start. A hop's end may fall further. A single hop may be undone, so these aren't the activation energies of diffusion. Climbing-image nudged elastic bands (NEBs) ran towards the likeliest neighbouring minima. A saddle was sought at each hump, and any that converged was relaxed down both sides, until saddles, or NEBs with no hump, joined the two ends, or a few rounds had run. The lowest hops found are given, with each sort of end in turn. Rates are from harmonic transition-state theory with quantum modes and no thermal expansion, times Skodje and Truhlar's tunnelling factor for a parabolic barrier. A prefactor is one saddle's rate divided by exp(−barrier/kT), so it includes the zero-point energy, which the barrier leaves out. Every method's rate has r²SCAN's prefactor, in which any other mode within 15 cm⁻¹ of zero counts as 15. The modes are the whole cell's, at the lower cutoff. Structures and charges are r²SCAN's. In, Ga and Zn count as bonded to O within 2.65, 2.35 and 2.5 Å, and to H within 2.45, 2.2 and 2.25. A bond to O is broken or made if it passes that by 0.15 Å on both sides. Coordinates are in Å from the O, the vacant site, the H or the middle of two H.", "film's_making": "The film is modelled by 8 cubic, periodic and stoichiometric cells of 180 atoms, with no surface and no hydrogen of their own. A learned potential cooled each from a melt, at 10 K/ps from 1,900 to 700 K, at no pressure. r²SCAN relaxed the cells to zero pressure, though a cube keeps a shear stress of about 1 GPa, and aged them: it put a vacancy (neutral, and +2) or a proton at each O, or a hydride beside each metal atom, relaxed, undid that and relaxed again, and kept any form that was over 0.04 eV lower with no O–O or metal–metal bond. A wider search can still find lower ones. A sputtered or ALD film isn't made so, and its structure may differ.", "known_errors": "At 34 sites r²SCAN's search was repeated with twice the effort and another seed. Of their 50 lowest barriers, 37 stayed within 0.05 eV. The rest moved by a median of 24%, and three several-fold, mostly as the defect began in another form. At the full cutoff and with opposite finite differences, 12 hops' r²SCAN prefactors moved by 0.08 of a decade (root mean square; 20%), but the harmonic approximation itself wasn't tested. Converged again in cells eight times as large, in r²SCAN at the lower cutoff, 61 barriers moved by 0.10 eV (root mean square; 12% of their mean), and most where the defect rearranges the film widely. Nine more had saddles whose filled level lay over r²SCAN's conduction edge or within 0.3 eV of it, and at least four of those ionised. Even with their electrons kept at the defect, the nine fell by 25% on average (17% in HSE06 at those structures), and two by over 75%. At the same structures, 31 r²SCAN barriers differed in VASP by 0.05 eV (root mean square; 6%). Against the RPA at the same structures, 36 barriers of defects with H were on average 12% lower in r²SCAN, and 7 to 8% in HSE06 and DD-PBE0, while HISS's scattered by 12%. For 24 of bare vacancies, the root mean square difference was 5% in HSE06 and DD-PBE0, 10% in r²SCAN and 14% in HISS.", "lab_check": "We found no measured barrier or rate that is known to be this defect's, so these values are unchecked. Models of films' anneals and transistors' drift that were built on like calculations have missed their tests against measurements.", "cell": {"atoms": "In36 Ga36 O108", "side_Å": 13.21, "film's_density_g/cm³": 6.02}, "site": "cell 5, site 128, an O that was chosen beside its cell's widest void", "charges": [{"charge": "0", "start": {"hydrogen_is": "H₂", "hydrogen": [{"nearest_O_Å": 2.171, "other_H_Å": 0.751, "Bader_charge_e": -0.02}, {"nearest_O_Å": 2.023, "other_H_Å": 0.751, "Bader_charge_e": -0.01}]}, "search": "33 relaxations at neighbouring places, 27 NEBs and 33 saddles", "hops": [{"hop": "H₂ moves to another place", "saddles_on_the_way": 2, "H_moves_Å": [2.79, 3.11], "film's_change": {"furthest_move": "O by 0.99 Å", "move_over_0.5_Å": "4 O", "bonds_broken": "2 Ga–O", "bonds_made": "1 In–O"}, "saddle": {"its_unstable_mode_moves_most": "H", "hydrogen": [{"nearest_O_Å": 2.178, "other_H_Å": 0.747, "Bader_charge_e": -0.05}, {"nearest_O_Å": 2.146, "other_H_Å": 0.747, "Bader_charge_e": 0.04}], "atoms_within_3.5_Å_of_the_moving_H_xyz": "H 0.00 0.00 0.00; H 0.14 0.32 0.66; O -0.70 -2.00 0.34; O -1.83 0.70 -0.96; In 1.35 -1.87 0.95; O 0.71 2.42 -0.04; Ga -0.74 2.12 -1.22; In -2.40 -0.54 0.79; O 0.81 -0.44 -2.42; Ga 2.18 1.35 0.46; O 2.00 0.01 1.75; O 3.03 0.81 -1.07; O 2.49 -2.19 -0.79; O -2.05 0.03 2.74", "imaginary_wavenumber_cm⁻¹": 326}, "end": {"hydrogen_is": "H₂", "hydrogen": [{"nearest_O_Å": 2.357, "its_metals": "Ga at 2.14 Å (4 O), In at 2.30 Å (5 O)", "other_H_Å": 0.777, "Bader_charge_e": -0.23}, {"nearest_O_Å": 1.655, "other_H_Å": 0.777, "Bader_charge_e": 0.21}]}, "end_over_the_start_eV": {"r²SCAN": 0.12, "HSE06": 0.1, "DD-PBE0": 0.09, "HISS": 0.05, "HSE06, relaxed": 0.1}, "barrier_eV": {"r²SCAN": 0.36, "HSE06": 0.34, "DD-PBE0": 0.33, "HISS": 0.31, "HSE06, relaxed": 0.34}, "barrier's_range_across_methods": {"eV": 0.05, "percent_of_their_mean": 14}, "zero-point_change_eV": 0.02, "rates": {"100 °C": {"prefactor_THz": 3.7, "log10_of_the_rate_per_second": {"r²SCAN": 7.7, "HSE06": 8.0, "DD-PBE0": 8.1, "HISS": 8.4, "HSE06, relaxed": 7.9}, "range_in_decades": 0.6, "H's_rate_over_D's": 1.2}, "250 °C": {"prefactor_THz": 4.4, "log10_of_the_rate_per_second": {"r²SCAN": 9.2, "HSE06": 9.4, "DD-PBE0": 9.4, "HISS": 9.6, "HSE06, relaxed": 9.3}, "range_in_decades": 0.4, "H's_rate_over_D's": 1.3}, "400 °C": {"prefactor_THz": 4.7, "log10_of_the_rate_per_second": {"r²SCAN": 10.0, "HSE06": 10.2, "DD-PBE0": 10.2, "HISS": 10.3, "HSE06, relaxed": 10.1}, "range_in_decades": 0.3, "H's_rate_over_D's": 1.3}}}, {"hop": "from H₂ to one H on metal and a hydroxyl", "saddles_on_the_way": 3, "H_moves_Å": [3.51, 1.98], "film's_change": {"furthest_move": "In by 0.99 Å", "move_over_0.5_Å": "4 In, 9 O and 1 Ga", "bonds_broken": "3 In–O and 2 Ga–O", "bonds_made": "4 In–O and 1 Ga–O"}, "saddle": {"its_unstable_mode_moves_most": "H", "hydrogen": [{"nearest_O_Å": 2.236, "its_metals": "In at 1.83 Å (4 O), In at 2.36 Å (5 O)", "other_H_Å": 1.245, "Bader_charge_e": -0.45}, {"nearest_O_Å": 1.0, "next_O_Å": 2.93, "between_those_O_Å": 3.34, "nearest_O's_metals": "Ga at 1.85 Å (4 O), In at 2.10 Å (5 O)", "other_H_Å": 1.245, "Bader_charge_e": 0.55}], "atoms_within_3.5_Å_of_the_moving_H_xyz": "H 0.00 0.00 0.00; H 0.57 -0.50 -0.99; In -1.35 -0.99 0.75; O 0.99 -0.74 -1.86; In 1.71 0.46 1.55; O 0.03 1.78 1.63; O 0.19 -0.86 2.33; O -0.96 -2.87 -0.19; O -3.06 -0.40 -0.24; Ga 1.22 0.89 -2.70; O -2.08 2.40 -0.53; Ga -0.96 3.05 0.85; O -0.37 1.79 -2.92; O 2.32 1.96 -1.70", "imaginary_wavenumber_cm⁻¹": 65}, "end": {"hydrogen_is": "one H on metal and a hydroxyl", "hydrogen": [{"nearest_O_Å": 2.196, "its_metals": "In at 1.77 Å (5 O)", "other_H_Å": 1.16, "Bader_charge_e": -0.42}, {"nearest_O_Å": 1.038, "next_O_Å": 2.88, "between_those_O_Å": 3.11, "nearest_O's_metals": "Ga at 1.89 Å (4 O), In at 2.15 Å (5 O)", "other_H_Å": 1.16, "Bader_charge_e": 0.52}]}, "end_over_the_start_eV": {"r²SCAN": 0.46, "HSE06": 0.28, "DD-PBE0": 0.25, "HISS": 0.15, "HSE06, relaxed": 0.26}, "barrier_eV": {"r²SCAN": 0.66, "HSE06": 0.43, "DD-PBE0": 0.39, "HISS": 0.25, "HSE06, relaxed": 0.44}, "barrier's_range_across_methods": {"eV": 0.4, "percent_of_their_mean": 93}, "zero-point_change_eV": 0.1, "other_saddles_that_slow_it": [{"over_r²SCAN's_highest_eV": {"r²SCAN": -0.1, "HSE06": 0.14, "DD-PBE0": 0.19, "HISS": 0.43}, "imaginary_wavenumber_cm⁻¹": 188, "zero-point_change_eV": -0.05, "prefactor_THz": {"100 °C": 24.0, "250 °C": 14.0, "400 °C": 9.3}}, {"over_r²SCAN's_highest_eV": {"r²SCAN": -0.16, "HSE06": -0.01, "DD-PBE0": 0.02, "HISS": 0.21}, "imaginary_wavenumber_cm⁻¹": 61, "zero-point_change_eV": 0.04, "prefactor_THz": {"100 °C": 1.3, "250 °C": 1.6, "400 °C": 1.6}}], "rates": {"100 °C": {"prefactor_THz": 0.26, "log10_of_the_rate_per_second": {"r²SCAN": 2.5, "HSE06": 5.3, "DD-PBE0": 5.4, "HISS": 4.1, "HSE06, relaxed": 5.2}, "range_in_decades": 2.9, "H's_rate_over_D's": 0.9}, "250 °C": {"prefactor_THz": 0.43, "log10_of_the_rate_per_second": {"r²SCAN": 5.3, "HSE06": 7.2, "DD-PBE0": 7.3, "HISS": 6.5, "HSE06, relaxed": 7.1}, "range_in_decades": 2.0, "H's_rate_over_D's": 1.1}, "400 °C": {"prefactor_THz": 0.52, "log10_of_the_rate_per_second": {"r²SCAN": 6.8, "HSE06": 8.2, "DD-PBE0": 8.3, "HISS": 7.8, "HSE06, relaxed": 8.2}, "range_in_decades": 1.6, "H's_rate_over_D's": 1.1}}, "notes": ["Its rates, and H's over D's (in r²SCAN), count the other saddles given too, while the barrier and the prefactor beside them are those of r²SCAN's highest alone. A height over it is from single points at both saddles, as the search left them, with spin tested only at a narrow gap. Relaxed HSE06 takes HSE06's."]}, {"hop": "from H₂ to one H on metal and a hydroxyl", "saddles_on_the_way": 1, "H_moves_Å": [1.64, 0.93], "film's_change": {"furthest_move": "O by 0.76 Å", "move_over_0.5_Å": "2 O and 1 Ga", "bonds_broken": "1 In–O and 1 Ga–O", "bonds_made": "1 In–O and 1 Ga–O"}, "saddle": {"its_unstable_mode_moves_most": "H", "hydrogen": [{"nearest_O_Å": 1.212, "next_O_Å": 2.59, "between_those_O_Å": 3.05, "nearest_O's_metals": "Ga at 1.88 Å (4 O), Ga at 1.88 Å (4 O)", "other_H_Å": 1.005, "Bader_charge_e": 0.44}, {"nearest_O_Å": 2.217, "its_metals": "In at 1.96 Å (6 O)", "other_H_Å": 1.005, "Bader_charge_e": -0.43}], "atoms_within_3.5_Å_of_the_moving_H_xyz": "H 0.00 0.00 0.00; H -0.54 -0.60 0.60; O 0.65 0.71 -0.74; Ga -0.61 0.92 -2.12; Ga 2.38 0.04 -0.46; O -1.09 1.81 1.51; In -2.08 -1.60 -0.08; O 2.17 -1.27 0.82; O -1.80 -0.40 -1.93; Ga -0.53 2.89 0.14; O -0.48 -3.03 -0.64; O -1.28 2.56 -1.46; O 1.06 3.07 1.07; In 1.50 -3.09 -0.02; Ga -2.86 1.29 1.44", "imaginary_wavenumber_cm⁻¹": 644}, "end": {"hydrogen_is": "one H on metal and a hydroxyl", "hydrogen": [{"nearest_O_Å": 0.978, "next_O_Å": 2.43, "between_those_O_Å": 3.02, "nearest_O's_metals": "Ga at 1.93 Å (4 O), Ga at 1.93 Å (4 O)", "other_H_Å": 1.938, "Bader_charge_e": 0.6}, {"nearest_O_Å": 2.517, "its_metals": "In at 1.98 Å (5 O), In at 2.11 Å (5 O)", "other_H_Å": 1.938, "Bader_charge_e": -0.48}]}, "end_over_the_start_eV": {"r²SCAN": 0.56, "HSE06": 0.55, "DD-PBE0": 0.55, "HISS": 0.66, "HSE06, relaxed": 0.55}, "barrier_eV": {"r²SCAN": 0.72, "HSE06": 0.73, "DD-PBE0": 0.74, "HISS": 0.82, "HSE06, relaxed": 0.73}, "barrier's_range_across_methods": {"eV": 0.11, "percent_of_their_mean": 15}, "zero-point_change_eV": -0.06, "rates": {"100 °C": {"prefactor_THz": 59.0, "log10_of_the_rate_per_second": {"r²SCAN": 4.1, "HSE06": 4.0, "DD-PBE0": 3.8, "HISS": 2.6, "HSE06, relaxed": 4.0}, "range_in_decades": 1.5, "H's_rate_over_D's": 2.7}, "250 °C": {"prefactor_THz": 28.0, "log10_of_the_rate_per_second": {"r²SCAN": 6.5, "HSE06": 6.5, "DD-PBE0": 6.3, "HISS": 5.5, "HSE06, relaxed": 6.4}, "range_in_decades": 1.0, "H's_rate_over_D's": 2.3}, "400 °C": {"prefactor_THz": 18.0, "log10_of_the_rate_per_second": {"r²SCAN": 7.9, "HSE06": 7.8, "DD-PBE0": 7.7, "HISS": 7.1, "HSE06, relaxed": 7.8}, "range_in_decades": 0.8, "H's_rate_over_D's": 2.1}}}]}], "note_on_the_runs": "A run of rough relaxations has up to four, with the time of all and the steps of the longest.", "run_times": ["rough r²SCAN relaxations of a search, in our DFT code, 9 runs (182 atoms): 111 to 769 s each on 8 vCPUs (AMD EPYC).", "rough r²SCAN bands, with their saddles and descents, in our DFT code, 27 runs (182 atoms): 148 to 3,989 s each on 8 vCPUs (AMD EPYC, Intel Xeon).", "r²SCAN saddle search and single point, in our DFT code, 3 runs (182 atoms): 328 to 377 s each on 8 vCPUs (AMD EPYC).", "single points in HSE06, DD-PBE0, HISS, with the search for lower states, in our DFT code, 6 runs (182 atoms): 38 to 41 s each on one H200.", "HSE06 saddle search and single point, in our DFT code (182 atoms): 30 s on one H100.", "r²SCAN relaxation and single point, in our DFT code, 3 runs (182 atoms): 253 to 289 s each on 8 vCPUs (AMD EPYC).", "HSE06 relaxation and single point, in our DFT code (182 atoms): 25 s on one H100.", "the whole cell's rough r²SCAN force constants, by finite differences, in our DFT code, 4 runs (182 atoms): 182 to 203 s each on one H200.", "HSE06 saddle search and single point, in our DFT code, 2 runs (182 atoms): 31 to 35 s each on one H200.", "HSE06 relaxation and single point, in our DFT code, 2 runs (182 atoms): 21 to 23 s each on one H200.", "the whole cell's rough r²SCAN force constants, by finite differences, in our DFT code, 2 runs (182 atoms): 216 to 235 s each on one H100.", "single points in r²SCAN, HSE06, DD-PBE0, HISS, with the search for lower states, in our DFT code, 3 runs (182 atoms): 43 to 60 s each on one H100."]}